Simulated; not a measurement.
{"step": "SiBr3Cl* → SiBr2Cl* + Br*", "face": "HfSi(210)", "method": "r²SCAN+rVV10 single points in two plane-wave PAW programs, our DFT code and VASP 6.6.1 (at 600 eV, mostly on its GW or hard potentials, with real-space projectors and from a rough start in RPBE), on a saddle and the minima on its two sides, as rev-vdW-DF2 made them from a learned potential's path. They share the slab of 48 atoms, the k-mesh and the smearing. Both values are without spin, so that they can be compared. rev-vdW-DF2 found no moment at the saddle, though r²SCAN may have a lower, magnetic state. The minima needn't be the lowest states of the reactants and products, and a star marks what is adsorbed. This tests the programs, and says nothing of the functional's own error.", "bonded": {"before": "Br to 1 Hf (×2)", "top": "Br to 1 Hf (×2)", "after": "Si to 1 Si; Br to 1 Hf (×3)"}, "top_above_the_minimum_before_it_eV": {"our DFT code": 0.199, "VASP": 0.202, "difference": "0.003 eV, 1.5% of their mean size"}, "top_above_the_minimum_after_it_eV": {"our DFT code": 1.445, "VASP": 1.454, "difference": "0.009 eV, 0.6% of their mean size"}, "run_times": ["r²SCAN+rVV10 single point on a slab in our DFT code, with a search for lower electronic states, 3 runs (53 atoms): 102 to 149 s each on 16 vCPUs (AMD EPYC)."]}